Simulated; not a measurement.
{"formula": "ScNbRh6", "space_group": "Fm-3m", "property": "Bader charges", "method": {"name": "r²SCAN, with Bader's analysis of the density", "program": "our DFT code", "known_error": "In our tests on over 100 crystals, our DFT code's and VASP's mean charges of an element differed by 0.01 e in the median, and by about 0.3 e at most, in perchlorates, where our DFT code's match a calculation with all the electrons."}, "notes": ["A Bader charge is not an oxidation state: in a salt it's usually smaller, and in an alloy it also counts how the atoms share the space.", "Our own script averages the atoms' charges, and gives any maximum of the density on a bond between two like atoms of a non-metal or metalloid to those atoms.", "Electrons between the atoms, as in an electride, count as an atom's unless the density has a maximum there."], "values": {"mean_charges_e": {"Sc": 1.61, "Nb": 1.45, "Rh": -0.51}, "mean_basin_volumes_Å3": {"Sc": 9.1, "Nb": 12.2, "Rh": 15.9}}, "structure": {"cell": {"a": 7.756}, "sites": [["Sc", "4a", 0, 0, 0], ["Nb", "4b", 0.5, 0.5, 0.5], ["Rh", "24d", 0, 0.25, 0.25]], "relaxed_in": "r²SCAN", "starting_structure": "a guess, made by putting other elements into another crystal's structure, and relaxing or resizing it with learned potentials"}, "ground_state": {"method": "r²SCAN", "program": "our DFT code", "energy_above_hull_meV_per_atom": 0, "magnetic_order": "none"}, "run_times": {"this_property": ["Our DFT code, r²SCAN single point with Bader charges (8 atoms, 9×9×9 k-mesh): 13 s on 4 vCPUs (AMD EPYC)."]}}